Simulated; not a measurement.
{"series": "The 180° wall on (010), with the tetragonal pattern kept and the polar layers in register, moving so that each oxygen stays within its own tetrahedron of cations, with a vacancy of O, with a charge of +2, at (0.25, 0.25, 0.25) of the non-polar parent's cell, in a supercell of 216 sites", "what_changes": "the crystal", "about": "These values are gathered from the members' own records, and the series may have further members that aren't given here. A pair of members is compared in the methods that have both. The methods disagree on it if two put it in opposite orders, each by more than any stated margin, and it's otherwise too close to tell if one is within that margin. Signs are counted likewise. A percentage is null where the mean size is within the margin. Agreement between methods doesn't show that they're right.", "quantities": [{"quantity": "the defect's binding energy to the wall, in eV", "methods_and_checks": ["Plane-wave PAW DFT at 0 K in the DFT code. The structures are r²SCAN+rVV10's, and the other methods are single points on those, scaled to their own lattices. No measured binding energy was found. In cells of 1.5 to 2.25 times the area, those of 54 cases in wurtzites changed on average by 7% of their mean size (one more took another form), three in PbTiO₃ by 27% and nine in HfO₂ by 23%."], "members": [{"member": "HfO₂", "note": "From 2 of its places all or part of the flat wall leant or moved, as it relaxed or in the search for lower forms.", "r²SCAN+rVV10": 0.793, "r²SCAN": 0.738, "PBEsol": 0.758, "LDA": 0.858, "HSE06": 0.731}, {"member": "Hf₀.₅Zr₀.₅O₂ (ordered, in planes that alternate along c)", "note": "From 3 of its places all or part of the flat wall leant or moved, as it relaxed or in the search for lower forms.", "r²SCAN+rVV10": 0.773, "r²SCAN": 0.694, "PBEsol": 0.737, "LDA": 0.856, "HSE06": 0.687}], "agreement": {"margin": 0.02, "all methods": {"on_each_member's_sign": {"agree": 2, "disagree": 0}, "on_each_pair's_order": {"agree": 0, "disagree": 0, "too_close_to_tell": 1}}, "r²SCAN against r²SCAN+rVV10": {"on_each_member's_sign": {"agree": 2, "disagree": 0}, "on_each_pair's_order": {"agree": 0, "disagree": 0, "too_close_to_tell": 1}, "mean_difference": -0.067, "mean_absolute_difference_as_percent_of_the_mean_size": 8.6, "mean_absolute_difference_in_changes_between_members_as_percent_of_their_mean_size": 120.0}, "PBEsol against r²SCAN+rVV10": {"on_each_member's_sign": {"agree": 2, "disagree": 0}, "on_each_pair's_order": {"agree": 0, "disagree": 0, "too_close_to_tell": 1}, "mean_difference": -0.0355, "mean_absolute_difference_as_percent_of_the_mean_size": 4.5, "mean_absolute_difference_in_changes_between_members_as_percent_of_their_mean_size": 5.0}, "LDA against r²SCAN+rVV10": {"on_each_member's_sign": {"agree": 2, "disagree": 0}, "on_each_pair's_order": {"agree": 0, "disagree": 0, "too_close_to_tell": 1}, "mean_difference": 0.074, "mean_absolute_difference_as_percent_of_the_mean_size": 9.5, "mean_absolute_difference_in_changes_between_members_as_percent_of_their_mean_size": 90.0}, "HSE06 against r²SCAN+rVV10": {"on_each_member's_sign": {"agree": 2, "disagree": 0}, "on_each_pair's_order": {"agree": 0, "disagree": 0, "too_close_to_tell": 1}, "mean_difference": -0.074, "mean_absolute_difference_as_percent_of_the_mean_size": 9.5, "mean_absolute_difference_in_changes_between_members_as_percent_of_their_mean_size": 120.0}}}, {"quantity": "the highest climb to pass the defect, in the harder direction, less the clean wall's barrier, in eV", "methods_and_checks": ["Plane-wave PAW DFT at 0 K in the DFT code. The structures are r²SCAN+rVV10's, and the other methods are single points on those, scaled to their own lattices. These barriers are for a periodic cell, and none has been checked against a measurement. In AlN eight defects' effects on one changed by 100% of their mean size, on average, in a cell of twice the area."], "members": [{"member": "HfO₂", "note": "From 2 of its places all or part of the flat wall leant or moved, as it relaxed or in the search for lower forms. The LDA's value may leave out a well halfway through the step.", "r²SCAN+rVV10": 0.793, "r²SCAN": 0.739, "PBEsol": 0.758, "LDA": 0.858, "HSE06": 0.734}, {"member": "Hf₀.₅Zr₀.₅O₂ (ordered, in planes that alternate along c)", "note": "From 3 of its places all or part of the flat wall leant or moved, as it relaxed or in the search for lower forms. The LDA's value may leave out a well halfway through the step.", "r²SCAN+rVV10": 0.844, "r²SCAN": 0.767, "PBEsol": 0.802, "LDA": 0.933, "HSE06": 0.739}], "agreement": {"margin": 0.02, "all methods": {"on_each_member's_sign": {"agree": 2, "disagree": 0}, "on_each_pair's_order": {"agree": 0, "disagree": 0, "too_close_to_tell": 1}}, "r²SCAN against r²SCAN+rVV10": {"on_each_member's_sign": {"agree": 2, "disagree": 0}, "on_each_pair's_order": {"agree": 1, "disagree": 0}, "mean_difference": -0.0655, "mean_absolute_difference_as_percent_of_the_mean_size": 8.0, "mean_absolute_difference_in_changes_between_members_as_percent_of_their_mean_size": 45.1}, "PBEsol against r²SCAN+rVV10": {"on_each_member's_sign": {"agree": 2, "disagree": 0}, "on_each_pair's_order": {"agree": 1, "disagree": 0}, "mean_difference": -0.0385, "mean_absolute_difference_as_percent_of_the_mean_size": 4.7, "mean_absolute_difference_in_changes_between_members_as_percent_of_their_mean_size": 13.7}, "LDA against r²SCAN+rVV10": {"on_each_member's_sign": {"agree": 2, "disagree": 0}, "on_each_pair's_order": {"agree": 1, "disagree": 0}, "mean_difference": 0.077, "mean_absolute_difference_as_percent_of_the_mean_size": 9.4, "mean_absolute_difference_in_changes_between_members_as_percent_of_their_mean_size": 47.1}, "HSE06 against r²SCAN+rVV10": {"on_each_member's_sign": {"agree": 2, "disagree": 0}, "on_each_pair's_order": {"agree": 0, "disagree": 0, "too_close_to_tell": 1}, "mean_difference": -0.082, "mean_absolute_difference_as_percent_of_the_mean_size": 10.0, "mean_absolute_difference_in_changes_between_members_as_percent_of_their_mean_size": 90.2}}}]}